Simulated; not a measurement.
{"subject": "Diffusion of H along the Σ7 (21-30)[0001] symmetric tilt boundary of Ru (hcp)", "series": ["Solutes and the host's own atoms diffusing along the Σ7 (21-30)[0001] symmetric tilt boundary of Ru (hcp), in which the moving element changes", "Diffusion of H along grain boundaries of Ru (hcp), in which the boundary changes", "Diffusion of H along the Σ7 (21-30)[0001] symmetric tilt boundary of metals, in which the host changes"], "method": "Plane-wave PAW r²SCAN, at a cutoff of 510 eV, with no spin–orbit coupling, zero-point energy, tunnelling or entropy. The periodic cell has 108 sites and one defect, 8.3 Å from its images. Its size is fixed, as are the atoms at its second boundary, 12.2 Å away. The perfect crystal's cell has 96 sites, and meshes that are about as dense. A learned potential proposed the defect's forms and the hops between them, some of several atoms at once, within about 4.5 Å of the boundary. An optimiser of ours then relaxed on r²SCAN's forces the forms that might be lowest, and the forms and saddles of the lowest routes, aiming at 0.03 eV/Å, on 6 k-points and with a Gaussian smearing of 0.25 eV. Those runs had no spin. Hops in which atoms pass from site to site in a ring round the cell were left out. Each relaxed hop was traced from end to end, in steps that move no atom by more than about 0.7 Å, so a short one may have no points but its ends and its top. No frequencies were calculated. Each energy is a single point on 39 k-points, with a search for lower electronic states, extrapolated from a smearing of 0.15 eV. There the program solves a few k-points and interpolates to the rest, and the search's trials take a coarser mesh. The other methods are such single points on r²SCAN's deciding structures, on 39 k-points, scaled to their own volume of Ru: PBEsol (480 eV, lengths × 0.9954) and RPBE (480 eV, lengths × 1.0116). Lengths, charges and moments are r²SCAN's. A route is a chain of hops that carries H on without end, at least partly along the named direction, and its migration barrier is its highest point over that defect's lowest form. Each activation energy counts from the lowest state in its own cell, so where the boundary binds the mover it can have a higher one than the crystal and still carry more. An activation energy adds the cost of forming that defect from the lowest state of H in the same cell, with the host's atoms taken from or given to the perfect crystal. H was made to travel only as an interstitial.", "known_errors": "In random cases without a gap, a second search, twice as hard and on another potential, changed the easiest direction's value by 0.03 eV on average (2% of the mean value), and by over 0.1 eV in 4 of 32, and the other direction's by 0.02 eV on average (1% of the mean value), and by over 0.1 eV in 3 of 32. In tests, mostly of metals' grain boundaries, a new search in a cell of about twice the area changed the easiest direction's value by 0.15 eV on average (8% of the mean value), and by over 0.1 eV in 7 of 12, and the other direction's by 0.13 eV on average (6% of the mean value), and by over 0.1 eV in 3 of 11. One ordered boundary or interface at 0 K isn't a real one, which is more disordered and has many routes.", "lab_check": "This sort missed its lab check, of activation energies in metals. Differences between guests in one metal were off by 0.41 eV, or 148% of their measured size. Differences between metals' self-diffusion were off by 0.50 eV, or 54% of their measured size. Most guests' measurements are of the triple product, which includes segregation, and were compared with the route's top over the guest in the perfect crystal. The median of three of our higher-energy boundaries stood for a polycrystal. Each was taken in its easiest direction, though a real polycrystal needs the harder ones too.", "clean_boundary": {"method": "r²SCAN", "crystal": "hcp", "sigma": 7, "disorientation_deg": 21.79, "energy_J_m2": 1.841, "excess_volume_A": 0.29, "work_of_separation_J_m2": 5.22, "roomiest_hole_radius_A": 2.02, "roomiest_hole_radius_in_the_bulk_A": 1.89, "repeat_in_coincidence_cells": 1, "found_by": "A search of 1,330 trials on interatomic potentials, ranked by the learned PET-MAD, varied the grains' slide, the boundary's number of atoms and its repeat, at the crystal's composition. r²SCAN relaxed the lowest candidates, and this is the lowest of those that ended soundly, or the simplest that ties with it."}, "in_the_perfect_crystal": [{"defect": "H on a site", "searched": {"PET-MAD": {"starts": 5, "forms": 1}, "r²SCAN": {"forms": 1}}, "forms": [{"form": "A", "H": {"neighbours_A": {"Ru": [1.92, 1.93, 1.98, 1.98, 2.4]}, "next_atom_beyond_those_A": 3.05, "Voronoi_volume_A3": 11.5, "from_the_nearest_Ru_site_A": 1.4, "Bader_charge_e": -0.18}, "over_the_lowest_form_eV": {"r²SCAN": 0.0}}], "lowest_form_over_the_lowest_state_of_H_here_eV": {"r²SCAN": 2.39, "PBEsol": 2.6, "RPBE": 2.27}}, {"defect": "H as an interstitial", "searched": {"PET-MAD": {"starts": 23, "forms": 2, "paths": 16}, "r²SCAN": {"forms": 1, "paths": 1}}, "forms": [{"form": "A", "H": {"neighbours_A": {"Ru": [1.93, 1.93, 1.93, 1.93, 1.93, 1.93]}, "next_atom_beyond_those_A": 3.31, "Voronoi_volume_A3": 7.2, "Bader_charge_e": -0.23}, "over_the_lowest_form_eV": {"r²SCAN": 0.0}}], "lowest_form_over_the_lowest_state_of_H_here_eV": {"r²SCAN": 0.0, "PBEsol": 0.0, "RPBE": 0.0}, "main_hops": [{"hop": 1, "between_forms": ["A", "A"], "atoms_that_move_A": [["H", 2.13]], "H_at_the_top": {"neighbours_A": {"Ru": [1.67, 1.67, 1.67]}, "next_atom_beyond_those_A": 2.65, "Voronoi_volume_A3": 8.2, "Bader_charge_e": -0.23}, "top_over_its_two_ends_eV": {"r²SCAN": [0.52, 0.52]}, "top_over_the_lowest_form_eV": {"r²SCAN": 0.52}}], "lowest_route_in_any_direction": {"hops_in_a_repeat": 2, "repeat_A": 4.26, "highest_hop": 1, "migration_barrier_eV": {"r²SCAN": 0.52, "PBEsol": 0.58, "RPBE": 0.49}}}], "at_the_boundary": [{"defect": "H on a site", "searched": {"PET-MAD": {"starts": 35, "forms": 19}, "r²SCAN": {"forms": 2}}, "forms": [{"form": "A", "H": {"height_A": 0.27, "neighbours_A": {"Ru": [1.75, 1.82]}, "next_atom_beyond_those_A": 2.62, "Voronoi_volume_A3": 12.5, "from_the_nearest_Ru_site_A": 0.66, "Bader_charge_e": -0.2}, "over_the_lowest_form_eV": {"r²SCAN": 0.0}}], "lowest_form_over_the_lowest_state_of_H_here_eV": {"r²SCAN": 1.0, "PBEsol": 1.1, "RPBE": 0.96}}, {"defect": "H as an interstitial", "searched": {"PET-MAD": {"starts": 94, "forms": 30, "paths": 321}, "r²SCAN": {"forms": 7, "paths": 10, "further_tops_looked_at": 11}}, "forms": [{"form": "A", "H": {"height_A": 0.57, "neighbours_A": {"Ru": [1.88, 1.94, 1.96, 2.04, 2.16, 2.3]}, "next_atom_beyond_those_A": 3.2, "Voronoi_volume_A3": 8.9, "Bader_charge_e": -0.22}, "over_the_lowest_form_eV": {"r²SCAN": 0.0}}, {"form": "B", "H": {"height_A": 0.71, "neighbours_A": {"Ru": [1.84, 1.86, 1.96, 2.05]}, "next_atom_beyond_those_A": 2.44, "Voronoi_volume_A3": 9.8, "Bader_charge_e": -0.24}, "over_the_lowest_form_eV": {"r²SCAN": 0.0}}, {"form": "C", "H": {"height_A": 0.63, "neighbours_A": {"Ru": [1.88, 1.89, 1.95, 2.11, 2.15]}, "next_atom_beyond_those_A": 2.51, "Voronoi_volume_A3": 9.1, "Bader_charge_e": -0.22}, "over_the_lowest_form_eV": {"r²SCAN": 0.08}}, {"form": "D", "H": {"height_A": 0.52, "neighbours_A": {"Ru": [1.8, 1.98, 2.01, 2.06]}, "next_atom_beyond_those_A": 2.43, "Voronoi_volume_A3": 9.4, "Bader_charge_e": -0.19}, "over_the_lowest_form_eV": {"r²SCAN": 0.13}}, {"form": "E", "H": {"height_A": 0.7, "neighbours_A": {"Ru": [1.84, 1.87, 1.92, 1.98, 2.04, 2.06]}, "next_atom_beyond_those_A": 3.18, "Voronoi_volume_A3": 7.4, "Bader_charge_e": -0.23}, "over_the_lowest_form_eV": {"r²SCAN": 0.33}}, {"form": "F", "H": {"height_A": 0.86, "neighbours_A": {"Ru": [1.74, 1.76, 1.76, 1.77]}, "next_atom_beyond_those_A": 2.59, "Voronoi_volume_A3": 8.3, "Bader_charge_e": -0.29}, "over_the_lowest_form_eV": {"r²SCAN": 0.62}}], "lowest_form_over_the_lowest_state_of_H_here_eV": {"r²SCAN": 0.0, "PBEsol": 0.0, "RPBE": 0.0}, "main_hops": [{"hop": 1, "between_forms": ["B", "B"], "atoms_that_move_A": [["H", 0.5]], "H_at_the_top": {"height_A": 0.72, "neighbours_A": {"Ru": [1.82, 1.86, 2.03, 2.19, 2.19]}, "next_atom_beyond_those_A": 2.98, "Voronoi_volume_A3": 9.8, "Bader_charge_e": -0.24}, "top_over_its_two_ends_eV": {"r²SCAN": [0.01, 0.01]}, "top_over_the_lowest_form_eV": {"r²SCAN": 0.01}}, {"hop": 2, "between_forms": ["A", "A"], "atoms_that_move_A": [["H", 1.79]], "H_at_the_top": {"height_A": 0.61, "neighbours_A": {"Ru": [1.8, 1.81, 1.84]}, "next_atom_beyond_those_A": 2.49, "Voronoi_volume_A3": 9.6, "Bader_charge_e": -0.2}, "top_over_its_two_ends_eV": {"r²SCAN": [0.09, 0.09]}, "top_over_the_lowest_form_eV": {"r²SCAN": 0.09}}, {"hop": 3, "between_forms": ["A", "B"], "atoms_that_move_A": [["H", 1.78]], "H_at_the_top": {"height_A": 0.07, "neighbours_A": {"Ru": [1.74, 1.79, 1.82]}, "next_atom_beyond_those_A": 2.56, "Voronoi_volume_A3": 10.3, "Bader_charge_e": -0.24}, "top_over_its_two_ends_eV": {"r²SCAN": [0.13, 0.12]}, "top_over_the_lowest_form_eV": {"r²SCAN": 0.13}}, {"hop": 4, "between_forms": ["B", "D"], "atoms_that_move_A": [["H", 1.53]], "H_at_the_top": {"height_A": 0.91, "neighbours_A": {"Ru": [1.93, 1.97, 1.98]}, "next_atom_beyond_those_A": 2.38, "Voronoi_volume_A3": 9.5, "Bader_charge_e": -0.17}, "top_over_its_two_ends_eV": {"r²SCAN": [0.14, 0.02]}, "top_over_the_lowest_form_eV": {"r²SCAN": 0.15}}, {"hop": 5, "between_forms": ["A", "F"], "atoms_that_move_A": [["H", 1.85]], "H_at_the_top": {"height_A": 0.46, "neighbours_A": {"Ru": [1.67, 1.69, 1.72]}, "next_atom_beyond_those_A": 2.22, "Voronoi_volume_A3": 9.0, "Bader_charge_e": -0.27}, "top_over_its_two_ends_eV": {"r²SCAN": [0.75, 0.13]}, "top_over_the_lowest_form_eV": {"r²SCAN": 0.75}}, {"hop": 6, "between_forms": ["F", "E"], "atoms_that_move_A": [["H", 1.6]], "H_at_the_top": {"height_A": 0.82, "neighbours_A": {"Ru": [1.67, 1.69, 1.71]}, "next_atom_beyond_those_A": 2.26, "Voronoi_volume_A3": 8.3, "Bader_charge_e": -0.25}, "top_over_its_two_ends_eV": {"r²SCAN": [0.18, 0.47]}, "top_over_the_lowest_form_eV": {"r²SCAN": 0.8}}, {"hop": 7, "between_forms": ["E", "D"], "atoms_that_move_A": [["H", 2.72]], "H_at_the_top": {"height_A": 0.62, "neighbours_A": {"Ru": [1.66, 1.68, 1.69]}, "next_atom_beyond_those_A": 2.54, "Voronoi_volume_A3": 9.1, "Bader_charge_e": -0.24}, "top_over_its_two_ends_eV": {"r²SCAN": [0.63, 0.83]}, "top_over_the_lowest_form_eV": {"r²SCAN": 0.96}}], "lowest_route_along_[0001]": {"hops_in_a_repeat": 4, "repeat_A": {"[0001]": 4.26, "[4-510]": 0.0}, "highest_hop": 3, "migration_barrier_eV": {"r²SCAN": 0.13, "PBEsol": 0.2, "RPBE": 0.13}}, "lowest_route_along_[4-510]": {"hops_in_a_repeat": 5, "repeat_A": {"[0001]": 0.0, "[4-510]": 7.15}, "highest_hop": 7, "migration_barrier_eV": {"r²SCAN": 0.96, "PBEsol": 1.07, "RPBE": 0.89}}}], "result": {"in the perfect crystal": {"carried_in_r²SCAN_by": "H as an interstitial", "activation_energy_eV": {"r²SCAN": 0.52, "PBEsol": 0.58, "RPBE": 0.49}}, "along [0001]": {"carried_in_r²SCAN_by": "H as an interstitial", "activation_energy_eV": {"r²SCAN": 0.13, "PBEsol": 0.2, "RPBE": 0.13}}, "along [4-510]": {"carried_in_r²SCAN_by": "H as an interstitial", "activation_energy_eV": {"r²SCAN": 0.96, "PBEsol": 1.07, "RPBE": 0.89}}, "segregation_energy_eV_negative_if_bound": {"r²SCAN": -0.3, "PBEsol": -0.32, "RPBE": -0.27}, "easiest_top_over_the_lowest_state_in_the_perfect_crystal_eV": {"r²SCAN": -0.18, "PBEsol": -0.11, "RPBE": -0.14}, "easiest_direction_less_the_perfect_crystal_eV": {"r²SCAN": -0.39, "PBEsol": -0.38, "RPBE": -0.36}, "agreement": "The methods agree on the sign. In r²SCAN, PBEsol and RPBE the activation energy is lower along the boundary. They span 0.03 eV, or 8% of the largest.", "with_the_segregation_energy_counted": {"about": "That difference plus the segregation energy is the change in the activation energy of the flux of H, while it's dilute and in equilibrium with the perfect crystal. A strongly bound one soon fills its sites, and then gains less.", "easiest_direction_less_the_perfect_crystal_eV": {"r²SCAN": -0.69, "PBEsol": -0.7, "RPBE": -0.63}, "agreement": "The methods agree on the sign. In r²SCAN, PBEsol and RPBE that flux has a lower activation energy along the boundary. They span 0.07 eV, or 10% of the largest."}, "log10_rates": {"about": "The common logarithm of (kT/h) exp(−E/kT), per second, with that activation energy as E. The prefactor is assumed, and entropies and correlation are left out, so it may be off by a few powers of ten.", "at_100_C": {"easiest direction": {"r²SCAN": 11.1, "PBEsol": 10.2, "RPBE": 11.1, "spread": 0.9}, "perfect crystal": {"r²SCAN": 5.9, "PBEsol": 5.1, "RPBE": 6.3, "spread": 1.2}}, "at_400_C": {"easiest direction": {"r²SCAN": 12.2, "PBEsol": 11.6, "RPBE": 12.2, "spread": 0.6}, "perfect crystal": {"r²SCAN": 9.3, "PBEsol": 8.8, "RPBE": 9.5, "spread": 0.7}}}}, "structures": {"of": "H as an interstitial, at the boundary, relaxed in r²SCAN", "cell_A": [[4.2623, 7.1544, 0.0], [-4.2623, 7.1544, 0.0], [0.0, 0.0, 24.4834]], "boundary_at_z_A": 12.24, "symbols": "Ru Ru Ru Ru Ru Ru Ru Ru Ru Ru Ru Ru Ru Ru Ru Ru Ru Ru Ru Ru Ru Ru Ru Ru Ru Ru Ru Ru Ru Ru Ru Ru Ru Ru Ru Ru Ru Ru Ru Ru Ru Ru Ru Ru Ru Ru Ru Ru Ru Ru Ru Ru Ru Ru Ru Ru Ru Ru Ru Ru Ru Ru Ru Ru Ru Ru Ru Ru Ru Ru Ru Ru Ru Ru Ru Ru Ru Ru Ru Ru Ru Ru Ru Ru Ru Ru Ru Ru Ru Ru Ru Ru Ru Ru Ru Ru Ru Ru Ru Ru Ru Ru Ru Ru Ru Ru Ru Ru H", "lowest_form_A": [[1.07, 2.71, 0.56], [3.2, 4.31, 0.59], [1.07, 0.13, 0.99], [3.2, 1.68, 1.77], [1.07, 2.33, 22.51], [3.2, 6.45, 23.43], [1.07, 4.99, 23.68], [3.2, 1.66, 23.88], [1.07, 9.87, 0.56], [3.2, 11.46, 0.59], [1.07, 7.28, 0.99], [3.2, 8.84, 1.77], [1.07, 9.48, 22.51], [3.2, 13.6, 23.43], [1.07, 12.14, 23.68], [3.2, 8.81, 23.88], [1.07, 4.81, 2.07], [3.2, 6.3, 2.34], [1.07, 2.24, 3.13], [3.2, 3.78, 3.3], [1.07, 6.85, 3.83], [3.2, 1.21, 4.28], [1.07, 4.3, 4.77], [3.2, 5.84, 5.03], [1.07, 1.73, 5.74], [3.2, 3.26, 5.98], [1.07, 6.35, 6.51], [3.2, 0.72, 6.92], [1.07, 3.79, 7.44], [3.2, 5.32, 7.67], [1.07, 1.24, 8.39], [3.2, 2.77, 8.67], [1.07, 5.84, 9.1], [3.19, 0.2, 9.53], [1.07, 3.26, 10.15], [3.2, 4.82, 10.27], [1.06, 0.72, 11.17], [3.18, 2.2, 11.39], [1.07, 5.49, 11.63], [3.2, 4.45, 12.8], [1.06, 2.85, 12.84], [3.22, 7.02, 13.24], [1.07, 5.47, 14.02], [3.18, 2.36, 14.33], [1.06, 0.86, 14.6], [3.19, 4.92, 15.38], [1.06, 3.37, 15.55], [3.19, 0.31, 16.09], [1.07, 5.95, 16.53], [3.2, 2.86, 17.02], [1.06, 1.32, 17.28], [3.2, 5.43, 17.99], [1.07, 3.9, 18.24], [3.2, 0.81, 18.76], [1.06, 6.44, 19.17], [3.2, 3.37, 19.69], [1.07, 1.84, 19.92], [3.2, 5.92, 20.64], [1.06, 4.39, 20.92], [3.2, 1.32, 21.35], [1.06, 6.96, 21.8], [3.2, 3.9, 22.4], [1.07, 11.97, 2.07], [3.2, 13.46, 2.34], [1.07, 9.39, 3.13], [3.2, 10.94, 3.3], [1.07, 14.0, 3.83], [3.2, 8.36, 4.28], [1.07, 11.45, 4.77], [3.2, 12.99, 5.03], [1.07, 8.88, 5.73], [3.2, 10.42, 5.98], [1.07, 13.5, 6.51], [3.2, 7.87, 6.92], [1.07, 10.94, 7.44], [3.2, 12.48, 7.67], [1.07, 8.4, 8.39], [3.2, 9.93, 8.67], [1.07, 12.99, 9.1], [3.2, 7.36, 9.54], [1.07, 10.43, 10.14], [3.2, 11.98, 10.27], [1.07, 7.85, 11.13], [3.2, 9.34, 11.41], [1.07, 12.66, 11.64], [3.21, 11.6, 12.8], [1.08, 10.03, 12.84], [3.17, 14.15, 13.23], [1.05, 12.61, 14.02], [3.2, 9.5, 14.32], [1.08, 8.01, 14.62], [3.2, 12.08, 15.37], [1.07, 10.53, 15.56], [3.2, 7.47, 16.09], [1.06, 13.1, 16.53], [3.2, 10.02, 17.02], [1.06, 8.48, 17.28], [3.2, 12.59, 17.99], [1.07, 11.05, 18.24], [3.2, 7.97, 18.76], [1.06, 13.6, 19.17], [3.2, 10.52, 19.69], [1.06, 8.99, 19.92], [3.2, 13.07, 20.64], [1.07, 11.54, 20.92], [3.2, 8.48, 21.35], [1.07, 14.11, 21.8], [3.2, 11.06, 22.4], [0.17, 8.32, 12.81]], "top_of_the_easiest_route_A": [[1.07, 2.71, 0.56], [3.2, 4.31, 0.59], [1.07, 0.13, 0.99], [3.2, 1.68, 1.77], [1.07, 2.33, 22.51], [3.2, 6.45, 23.43], [1.07, 4.99, 23.68], [3.2, 1.66, 23.88], [1.07, 9.87, 0.56], [3.2, 11.46, 0.59], [1.07, 7.28, 0.99], [3.2, 8.84, 1.77], [1.07, 9.48, 22.51], [3.2, 13.6, 23.43], [1.07, 12.14, 23.68], [3.2, 8.81, 23.88], [1.07, 4.82, 2.06], [3.2, 6.3, 2.33], [1.07, 2.24, 3.12], [3.2, 3.79, 3.3], [1.07, 6.85, 3.83], [3.2, 1.21, 4.28], [1.07, 4.3, 4.77], [3.2, 5.84, 5.03], [1.07, 1.73, 5.73], [3.2, 3.27, 5.98], [1.07, 6.35, 6.51], [3.2, 0.72, 6.91], [1.07, 3.8, 7.43], [3.2, 5.33, 7.66], [1.07, 1.25, 8.38], [3.2, 2.78, 8.67], [1.08, 5.85, 9.1], [3.2, 0.2, 9.51], [1.06, 3.28, 10.14], [3.2, 4.83, 10.26], [1.06, 0.71, 11.16], [3.18, 2.25, 11.37], [1.08, 5.5, 11.64], [3.2, 4.45, 12.81], [1.06, 2.84, 12.84], [3.19, 7.02, 13.25], [1.07, 5.45, 14.03], [3.19, 2.35, 14.34], [1.05, 0.85, 14.61], [3.19, 4.91, 15.38], [1.06, 3.37, 15.56], [3.19, 0.31, 16.1], [1.06, 5.95, 16.54], [3.19, 2.86, 17.02], [1.06, 1.32, 17.29], [3.19, 5.43, 17.99], [1.06, 3.89, 18.24], [3.19, 0.81, 18.77], [1.06, 6.44, 19.17], [3.19, 3.37, 19.69], [1.06, 1.84, 19.92], [3.2, 5.91, 20.65], [1.06, 4.38, 20.92], [3.2, 1.32, 21.35], [1.06, 6.96, 21.8], [3.2, 3.9, 22.4], [1.07, 11.97, 2.06], [3.2, 13.46, 2.33], [1.07, 9.39, 3.12], [3.2, 10.94, 3.3], [1.07, 14.0, 3.83], [3.2, 8.37, 4.28], [1.07, 11.45, 4.77], [3.2, 13.0, 5.03], [1.07, 8.89, 5.73], [3.2, 10.42, 5.98], [1.07, 13.51, 6.51], [3.2, 7.88, 6.91], [1.07, 10.95, 7.43], [3.2, 12.48, 7.66], [1.08, 8.41, 8.39], [3.2, 9.94, 8.66], [1.07, 12.99, 9.1], [3.22, 7.36, 9.53], [1.08, 10.44, 10.14], [3.2, 11.99, 10.27], [1.11, 7.86, 11.12], [3.2, 9.34, 11.41], [1.07, 12.67, 11.64], [3.2, 11.58, 12.8], [1.07, 10.01, 12.84], [3.16, 14.11, 13.37], [1.04, 12.6, 14.03], [3.19, 9.5, 14.32], [1.07, 8.0, 14.62], [3.19, 12.08, 15.37], [1.06, 10.52, 15.56], [3.19, 7.46, 16.09], [1.06, 13.1, 16.53], [3.19, 10.01, 17.03], [1.06, 8.47, 17.29], [3.19, 12.58, 17.99], [1.06, 11.05, 18.24], [3.19, 7.96, 18.77], [1.06, 13.6, 19.17], [3.19, 10.52, 19.69], [1.06, 8.99, 19.92], [3.2, 13.07, 20.65], [1.06, 11.54, 20.92], [3.2, 8.47, 21.35], [1.06, 14.11, 21.8], [3.2, 11.06, 22.4], [-0.36, 7.99, 12.18]]}, "run_times": ["search for forms and paths on the learned potential PET-MAD, 14 runs (96 to 109 atoms): 2 to 225 s each on 8 vCPUs (AMD EPYC, Intel Xeon).", "search for forms and paths on the learned potential PET-MAD (109 atoms): 3,060 s on 16 vCPUs (AMD EPYC).", "r²SCAN relaxations of forms, paths and saddles in the DFT code, 29 runs (96 to 109 atoms): 104 to 5,959 s each on 8 vCPUs (AMD EPYC, Intel Xeon).", "r²SCAN single point, with a search for lower electronic states, in the DFT code, 15 runs (108 to 109 atoms): 38 to 61 s each on one H100.", "PBEsol stresses of the perfect crystal, for its lattice, in the DFT code (2 atoms): 13 s on 16 vCPUs (AMD EPYC).", "PBEsol single point, with a search for lower electronic states, in the DFT code, 7 runs (108 to 109 atoms): 20 to 25 s each on one H100.", "RPBE stresses of the perfect crystal, for its lattice, in the DFT code (2 atoms): 13 s on 16 vCPUs (AMD EPYC).", "RPBE single point, with a search for lower electronic states, in the DFT code, 7 runs (108 to 109 atoms): 21 to 39 s each on one H100.", "r²SCAN single point, with a search for lower electronic states, in the DFT code, 4 runs (96 to 97 atoms): 584 to 987 s each on 8 vCPUs (AMD EPYC, Intel Xeon).", "PBEsol single point, with a search for lower electronic states, in the DFT code, 4 runs (96 to 97 atoms): 355 to 1,461 s each on 8 vCPUs (AMD EPYC, Intel Xeon).", "RPBE single point, with a search for lower electronic states, in the DFT code, 4 runs (96 to 97 atoms): 338 to 732 s each on 8 vCPUs (AMD EPYC, Intel Xeon)."]}